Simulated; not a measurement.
{"formula": "PbOsF7", "space_group": "P-1", "property": "magnetic ground state among collinear orders", "method": {"name": "r²SCAN+rVV10", "program": "dft", "known_error": "On insulators without a U in our tests, it told rightly whether a magnet has a net moment or is an antiferromagnet in 124 of 135, missed measured ordered moments by 0.4 μB on average, and gave an order to 9 of 22 that really have none. Its competing phases and elements may have used any of our builds. Put on one zero, their energies agreed within 0.13 meV per atom in nine of ten, but about one magnetic run in fifty ended in another state."}, "notes": ["The moments are spins alone, and a site's is that within a sphere whose radius is about 0.4 of its atom's shortest bond. That holds only a third to three quarters of a 4d or 5d ion's spin.", "A label such as F1 counts that element's sites, in the structure's order.", "The values with spin–orbit coupling rest on a further run, with no atom moved and the spins started along c. All the others leave it out.", "Without a U, the gap in r²SCAN+rVV10 of a compound with moments on an open d shell can be several times too narrow.", "With spin–orbit coupling a gap in r²SCAN+rVV10 is usually too narrow, so it needn't be nearer the real one than the gap without.", "The magnetic orders were compared without spin–orbit coupling, which is strong on Os, and can change which is lowest."], "caution": "Some of these results are doubtful; see the notes after them.", "values": {"magnetic_order": "antiferromagnetic", "kind_of_order_is_decided_in_this_method": true, "net_moment_μB_per_formula_unit": 0.0, "site_moments_μB": {"Os": [1.39, -1.39], "F1": [0.12, -0.12], "F2": [0.11, -0.11], "F3": [0.11, -0.11], "F5": [0.11, -0.11], "F6": [0.12, -0.12], "F7": [0.13, -0.13]}, "with_spin_orbit": {"sizes_of_spin_moments_μB": {"Os": 1.35}}, "without_it_on_the_same_k_points": {"sizes_of_spin_moments_μB": {"Os": 1.39}}, "list_of_orders": [{"order": "the ground state's order (spins opposed in all of the Os–Os pairs at 4.66 Å, all at 4.81 Å, 2/3 at 4.83 Å, all at 7.42 Å and none at 7.46 Å)", "energy_meV_per_magnetic_atom": -1.5}, {"order": "spins opposed in all of the Os–Os pairs at 4.66 Å, all at 4.81 Å, 2/3 at 4.83 Å, none at 7.42 Å and all at 7.46 Å", "energy_meV_per_magnetic_atom": -1.5}, {"order": "spins opposed in all of the Os–Os pairs at 4.66 Å, none at 4.81 Å, 2/3 at 4.83 Å, none at 7.42 Å and all at 7.46 Å", "energy_meV_per_magnetic_atom": -1.2}, {"order": "spins opposed in none of the Os–Os pairs at 4.66 Å, all at 4.81 Å, all at 4.83 Å, all at 7.42 Å and all at 7.46 Å", "energy_meV_per_magnetic_atom": -1.2}, {"order": "parallel spins", "energy_meV_per_magnetic_atom": 0}]}, "structure": {"cell": {"a": 4.656, "b": 7.334, "c": 7.517, "alpha": 106.6, "beta": 102.21, "gamma": 90.44}, "sites": [["Pb", "2i", 0.1701, 0.3519, 0.2938], ["Os", "2i", 0.3509, 0.1847, 0.7826], ["F", "2i", 0.0492, 0.0571, 0.842], ["F", "2i", 0.1118, 0.1844, 0.5444], ["F", "2i", 0.2116, 0.4208, 0.9002], ["F", "2i", 0.2815, 0.5642, 0.5924], ["F", "2i", 0.3447, 0.6852, 0.2747], ["F", "2i", 0.4153, 0.8037, 0.9764], ["F", "2i", 0.4829, 0.9472, 0.6689]], "relaxed_in": "r²SCAN+rVV10", "starting_structure": "a guess, made by putting other elements into another crystal's structure, and relaxing or resizing it with learned potentials"}, "ground_state": {"method": "r²SCAN+rVV10", "program": "dft", "energy_above_hull_meV_per_atom": 0}, "notes_on_the_results": {"notes": ["By their coarse meshes of k-points, the list's energies can be several meV off.", "Spins are opposed in all of the Os–Os pairs at 4.66 Å and in all at 4.81 Å. The spins form alternating (1 −2 0) layers, 2.9 Å apart.", "This is the lowest state found from 17 collinear starts. The list's distances and energies, per Os, are from rougher runs with fewer k-points, on the structure relaxed from parallel spins. With the full k-points, and relaxed only where that promised a gain, this state lies 1.5 meV per Os below parallel spins. Relaxing this order promised next to no gain, so its structure is the one to which the parallel start relaxed. The list leaves out further states, from −1.2 up.", "The ground state's band edges weren't searched for again with spin–orbit coupling, so its gap with that may be too wide."]}}